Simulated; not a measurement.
{"film": "amorphous In–Ga oxide (In:Ga = 2:1)", "defect": "an oxygen vacancy", "series": "Oxygen vacancies in amorphous In–Ga oxide (In:Ga = 2:1), from site to site", "method": "Plane-wave PAW DFT in our DFT code, at the one k-point (¼, ¼, ¼) and at the film's own fixed lattice. r²SCAN found the structures, with the middle of a smooth cutoff at 330 eV in the searches and then at 540 eV. HSE06, DD-PBE0 and HISS are single points at those structures, at 510 eV. DD-PBE0 has 1/ε∞ = 0.259 of exact exchange, by the film's calculated ε∞, and HISS is a double range-separated hybrid. An even number of electrons was relaxed without spin, and then tested for a lower magnetic state in r²SCAN, but in the hybrids only at saddles with a narrow gap. \"HSE06, relaxed\" is no single point, but has each structure converged again in HSE06. At each charge DFT relaxed starting structures about the site, and for a full shell that stayed there a learned potential proposed more. The lowest form at the site was taken, which needn't be the lowest in the cell. Where hops were searched, it then settled, step by step, into any lower minimum that it reaches with its electrons kept, either over less than 0.2 eV or, if that minimum is no hop away, by a way no higher than its lowest hop. Values are for the settled form unless they say otherwise. A vacancy lies at that O site of the perfect film which is left over when all O are matched to those by the least movement, so it can move while trapped electrons stay on some of the same metals. An ionised one often settles at another site, and its main level then includes that move. Annealing, which wasn't done, would let an ionised one find lower sites and the glass close up further about it, and so raise its levels. A hop moves an O or H by over 1.5 Å to another site, or changes what an H is bonded to. It keeps any trapped electrons at every minimum and saddle on its way, and in r²SCAN has a barrier back of at least 0.15 eV. Its barrier is r²SCAN's highest saddle over the start, with no zero-point energy or correction for images. Where it has several, those within 0.1 eV of that one were tested too, and some lower ones, as where its prefactor is large. Its rate adds the waiting time over any of them that lengthens the wait by a quarter or more in some method. An untested one may still be the slowest. A rate is along that one way, and counts no time in any minimum but the start. A hop's end may fall further. A single hop may be undone, so these aren't the activation energies of diffusion. Climbing-image nudged elastic bands (NEBs) ran towards the likeliest neighbouring minima. A saddle was sought at each hump, and any that converged was relaxed down both sides, until saddles, or NEBs with no hump, joined the two ends, or a few rounds had run. The lowest hops found are given, with each sort of end in turn. Rates are from harmonic transition-state theory with quantum modes and no thermal expansion, times Skodje and Truhlar's tunnelling factor for a parabolic barrier. A prefactor is one saddle's rate divided by exp(−barrier/kT), so it includes the zero-point energy, which the barrier leaves out. Every method's rate has r²SCAN's prefactor, in which any other mode within 15 cm⁻¹ of zero counts as 15. The modes are the whole cell's, at the lower cutoff. Structures and charges are r²SCAN's. In, Ga and Zn count as bonded to O within 2.65, 2.35 and 2.5 Å, and to H within 2.45, 2.2 and 2.25. A bond to O is broken or made if it passes that by 0.15 Å on both sides. Coordinates are in Å from the O, the vacant site, the H or the middle of two H.", "film's_making": "The film is modelled by 8 cubic, periodic and stoichiometric cells of 180 atoms, with no surface and no hydrogen of their own. A learned potential cooled each from a melt, at 10 K/ps from 1,900 to 700 K, at no pressure. r²SCAN relaxed the cells to zero pressure, though a cube keeps a shear stress of about 1 GPa, and aged them: it put a vacancy (neutral, and +2) or a proton at each O, or a hydride beside each metal atom, relaxed, undid that and relaxed again, and kept any form that was over 0.04 eV lower with no O–O or metal–metal bond. A wider search can still find lower ones. A sputtered or ALD film isn't made so, and its structure may differ.", "known_errors": "At 34 sites r²SCAN's search was repeated with twice the effort and another seed. Of their 50 lowest barriers, 37 stayed within 0.05 eV. The rest moved by a median of 24%, and three several-fold, mostly as the defect began in another form. At the full cutoff and with opposite finite differences, 12 hops' r²SCAN prefactors moved by 0.08 of a decade (root mean square; 20%), but the harmonic approximation itself wasn't tested. Converged again in cells eight times as large, in r²SCAN at the lower cutoff, 61 barriers moved by 0.10 eV (root mean square; 12% of their mean), and most where the defect rearranges the film widely. Nine more had saddles whose filled level lay over r²SCAN's conduction edge or within 0.3 eV of it, and at least four of those ionised. Even with their electrons kept at the defect, the nine fell by 25% on average (17% in HSE06 at those structures), and two by over 75%. At the same structures, 31 r²SCAN barriers differed in VASP by 0.05 eV (root mean square; 6%). Against the RPA at the same structures, 36 barriers of defects with H were on average 12% lower in r²SCAN, and 7 to 8% in HSE06 and DD-PBE0, while HISS's scattered by 12%. For 24 of bare vacancies, the root mean square difference was 5% in HSE06 and DD-PBE0, 10% in r²SCAN and 14% in HISS. ", "lab_check": "We found no measured barrier or rate that is known to be this defect's, so these values are unchecked. Models of films' anneals and transistors' drift that were built on like calculations have missed their tests against measurements.", "cell": {"atoms": "In48 Ga24 O108", "side_Å": 13.19, "film's_density_g/cm³": 6.44}, "site": "cell 3, site 81 (In2Ga2), an O that was chosen at random, apart from its cell's others", "charges": [{"charge": "+2", "start": {"vacant_O_site_in_the_perfect_film,_which_isn't_the_chosen_one": {"its_metals_(and_how_many_O_each_has)": "In at 2.07 Å (5 O), In at 2.12 Å (6 O), In at 2.12 Å (6 O)", "Bader_charge_e": -1.25, "electron's_potential_energy_over_the_mean_at_O_eV": 0.25}}, "search": "44 relaxations at neighbouring places, 121 NEBs and 112 saddles", "hops": [{"hop": "the vacancy moves", "saddles_on_the_way": 1, "at_the_highest": "a rearrangement on the way", "film's_change": {"furthest_move": "O by 1.79 Å", "move_over_0.5_Å": "12 O, 4 In and 2 Ga", "bonds_broken": "4 In–O and 1 Ga–O", "bonds_made": "6 In–O and 4 Ga–O"}, "saddle": {"its_unstable_mode_moves_most": "O", "moving_O's_metals": "Ga at 1.75 Å (4 O), Ga at 1.76 Å (4 O)", "atoms_within_3.5_Å_of_the_moving_O_xyz": "O 0.00 0.00 0.00; Ga -0.74 -0.59 -1.48; Ga 0.96 -0.41 1.42; O -1.40 0.96 -2.20; O 0.16 -1.96 2.00; O 0.46 0.90 2.69; O -0.50 2.92 0.28; O 0.65 -0.63 -2.84; O -0.75 -2.44 -1.63; O 2.80 -0.44 1.23; In -1.86 -2.08 1.57; Ga 2.11 0.60 -2.35; O -2.49 -0.10 2.09; Ga -0.48 2.84 -1.57; Ga -1.36 1.18 2.82; Ga 1.21 -2.35 -2.17; O 1.01 2.18 -2.48", "imaginary_wavenumber_cm⁻¹": 111}, "end": {"metals_about_the_emptied_site": "In2Ga"}, "end_over_the_start_eV": {"r²SCAN": 0.51, "HSE06": 0.71, "DD-PBE0": 0.72, "HISS": 0.92}, "barrier_eV": {"r²SCAN": 0.87, "HSE06": 1.02, "DD-PBE0": 1.03, "HISS": 1.22, "HSE06, relaxed": 1.01}, "barrier's_range_across_methods": {"eV": 0.35, "percent_of_their_mean": 34}, "zero-point_change_eV": -0.08, "rates": {"100 °C": {"prefactor_THz": 1000.0, "log10_of_the_rate_per_second": {"r²SCAN": 3.3, "HSE06": 1.3, "DD-PBE0": 1.1, "HISS": -1.4, "HSE06, relaxed": 1.4}, "range_in_decades": 4.8}, "250 °C": {"prefactor_THz": 870.0, "log10_of_the_rate_per_second": {"r²SCAN": 6.6, "HSE06": 5.1, "DD-PBE0": 5.0, "HISS": 3.2, "HSE06, relaxed": 5.2}, "range_in_decades": 3.4}, "400 °C": {"prefactor_THz": 810.0, "log10_of_the_rate_per_second": {"r²SCAN": 8.4, "HSE06": 7.3, "DD-PBE0": 7.2, "HISS": 5.8, "HSE06, relaxed": 7.4}, "range_in_decades": 2.6}}, "notes": ["At the end, relaxing in HSE06 led to another structure, with a move of 0.5 Å, so that has no value."]}, {"hop": "the vacancy moves", "saddles_on_the_way": 6, "film's_change": {"furthest_move": "O by 1.65 Å", "move_over_0.5_Å": "15 O, 3 In and 2 Ga", "bonds_broken": "8 In–O and 2 Ga–O", "bonds_made": "8 In–O and 2 Ga–O"}, "saddle": {"its_unstable_mode_moves_most": "O", "moving_O's_metals": "Ga at 1.78 Å (4 O), Ga at 1.79 Å (4 O)", "atoms_within_3.5_Å_of_the_moving_O_xyz": "O 0.00 0.00 0.00; Ga 1.06 -0.11 1.42; Ga -1.29 -0.38 -1.18; O 0.35 -1.70 2.03; O -1.19 1.25 -2.12; O -0.72 -2.11 -1.67; In -1.69 -1.80 1.66; O 0.61 1.13 2.75; O -0.40 3.03 0.36; Ga 1.11 -1.94 -2.12; O 2.93 -0.08 1.27; O -2.32 0.18 2.20; O 1.04 -0.34 -3.02; O 1.78 -2.78 -0.65; Ga -0.29 3.04 -1.49; Ga 2.36 1.00 -2.32; O -3.16 -0.39 -1.37; Ga -1.17 1.46 2.92", "imaginary_wavenumber_cm⁻¹": 110}, "end": {"metals_about_the_emptied_site": "In3"}, "end_over_the_start_eV": {"r²SCAN": 0.39, "HSE06": 0.47, "DD-PBE0": 0.47, "HISS": 0.52, "HSE06, relaxed": 0.41}, "barrier_eV": {"r²SCAN": 0.97, "HSE06": 1.14, "DD-PBE0": 1.15, "HISS": 1.33, "HSE06, relaxed": 1.14}, "barrier's_range_across_methods": {"eV": 0.36, "percent_of_their_mean": 32}, "zero-point_change_eV": -0.07, "other_saddles_that_slow_it": [{"over_r²SCAN's_highest_eV": {"r²SCAN": -0.02, "HSE06": -0.05, "DD-PBE0": -0.05, "HISS": -0.02}, "imaginary_wavenumber_cm⁻¹": 77, "zero-point_change_eV": -0.07, "prefactor_THz": {"100 °C": 710.0, "250 °C": 590.0, "400 °C": 550.0}}, {"over_r²SCAN's_highest_eV": {"r²SCAN": -0.03, "HSE06": 0.08, "DD-PBE0": 0.09, "HISS": 0.28}, "imaginary_wavenumber_cm⁻¹": 84, "zero-point_change_eV": -0.12, "prefactor_THz": {"100 °C": 3700.0, "250 °C": 2400.0, "400 °C": 2000.0}}, {"over_r²SCAN's_highest_eV": {"r²SCAN": -0.06, "HSE06": -0.04, "DD-PBE0": -0.03, "HISS": 0.02}, "imaginary_wavenumber_cm⁻¹": 75, "zero-point_change_eV": -0.08, "prefactor_THz": {"100 °C": 230.0, "250 °C": 170.0, "400 °C": 150.0}}], "rates": {"100 °C": {"prefactor_THz": 800.0, "log10_of_the_rate_per_second": {"r²SCAN": 1.5, "HSE06": -1.2, "DD-PBE0": -1.4, "HISS": -6.2, "HSE06, relaxed": -1.2}, "range_in_decades": 7.7}, "250 °C": {"prefactor_THz": 660.0, "log10_of_the_rate_per_second": {"r²SCAN": 5.1, "HSE06": 3.2, "DD-PBE0": 3.0, "HISS": -0.2, "HSE06, relaxed": 3.2}, "range_in_decades": 5.3}, "400 °C": {"prefactor_THz": 610.0, "log10_of_the_rate_per_second": {"r²SCAN": 7.0, "HSE06": 5.6, "DD-PBE0": 5.4, "HISS": 3.1, "HSE06, relaxed": 5.6}, "range_in_decades": 3.9}}, "notes": ["Its rates count the other saddles given too, while the barrier and the prefactor beside them are those of r²SCAN's highest alone. A height over it is from single points at both saddles, as the search left them, with spin tested only at a narrow gap. Relaxed HSE06 takes HSE06's."]}, {"hop": "the vacancy moves", "saddles_on_the_way": 4, "at_the_highest": "a rearrangement on the way", "film's_change": {"furthest_move": "O by 1.55 Å", "move_over_0.5_Å": "32 O, 11 In and 7 Ga", "bonds_broken": "13 In–O and 4 Ga–O", "bonds_made": "15 In–O and 9 Ga–O"}, "saddle": {"its_unstable_mode_moves_most": "O", "moving_O's_metals": "Ga at 1.79 Å (4 O), In at 2.13 Å (6 O)", "atoms_within_3.5_Å_of_the_moving_O_xyz": "O 0.00 0.00 0.00; Ga -1.75 -0.06 0.39; In 0.76 -1.70 -1.03; Ga 1.22 0.15 2.46; In 2.48 1.38 -0.52; O 2.65 -0.61 -1.13; O -2.16 1.23 1.71; O 1.53 -2.51 0.76; O -2.33 -1.70 1.01; O 1.07 1.99 -2.08; O 2.81 0.08 1.56; O 0.09 -1.16 3.00; O 0.68 -0.64 -3.12; O 0.88 1.94 2.47; O -3.32 -0.07 -0.65; O -0.94 -2.72 -1.80; Ga -0.12 1.15 -3.20", "imaginary_wavenumber_cm⁻¹": 72}, "end": {"metals_about_the_emptied_site": "In2Ga2"}, "end_over_the_start_eV": {"r²SCAN": 1.28, "HSE06": 1.51, "DD-PBE0": 1.53, "HISS": 1.86, "HSE06, relaxed": 1.52}, "barrier_eV": {"r²SCAN": 1.56, "HSE06": 1.81, "DD-PBE0": 1.83, "HISS": 2.17, "HSE06, relaxed": 1.82}, "barrier's_range_across_methods": {"eV": 0.6, "percent_of_their_mean": 33}, "zero-point_change_eV": -0.11, "rates": {"100 °C": {"prefactor_THz": 2300.0, "log10_of_the_rate_per_second": {"r²SCAN": -5.8, "HSE06": -9.1, "DD-PBE0": -9.4, "HISS": -13.9, "HSE06, relaxed": -9.2}, "range_in_decades": 8.2}, "250 °C": {"prefactor_THz": 1600.0, "log10_of_the_rate_per_second": {"r²SCAN": 0.1, "HSE06": -2.3, "DD-PBE0": -2.4, "HISS": -5.7, "HSE06, relaxed": -2.3}, "range_in_decades": 5.8}, "400 °C": {"prefactor_THz": 1300.0, "log10_of_the_rate_per_second": {"r²SCAN": 3.4, "HSE06": 1.6, "DD-PBE0": 1.4, "HISS": -1.1, "HSE06, relaxed": 1.5}, "range_in_decades": 4.5}}, "notes": ["Its prefactor is unusually large, as the modes are much softer at the saddle. The harmonic rate may be too high, or another of its saddles may limit it."]}]}, {"charge": "0", "start": {"vacant_O_site_in_the_perfect_film": {"its_metals_(and_how_many_O_each_has)": "Ga at 1.87 Å (4 O), Ga at 1.89 Å (4 O), In at 2.41 Å (5 O), In at 2.47 Å (6 O)", "Bader_charge_e": -1.32, "electron's_potential_energy_over_the_mean_at_O_eV": -0.8}, "trapped_electrons": {"of_the_highest_filled_level": "Ga with 3 O has 18% (and gains 0.63 e), Ga with 3 O has 15% (and gains 0.58 e)", "closest_of_those_metals": "Ga–Ga at 2.55 Å, against 3.21 in the perfect film"}}, "search": "14 relaxations at neighbouring places, 27 NEBs and 33 saddles", "ionising": "It can give electrons to the conduction band. In r²SCAN the lowest such way found has its top 1.11 eV over the start. That is only an upper bound, and has no rate, since the band lies well over its true edge at this k-point. That way is lower than any hop that was found at this charge, so in r²SCAN it would probably ionise first.", "hops": [{"hop": "the vacancy moves", "saddles_on_the_way": 2, "film's_change": {"furthest_move": "O by 2.91 Å", "move_over_0.5_Å": "6 O, 1 In and 1 Ga", "bonds_broken": "7 In–O and 2 Ga–O", "bonds_made": "2 Ga–O"}, "saddle": {"its_unstable_mode_moves_most": "O", "moving_O's_metals": "Ga at 1.89 Å (4 O), In at 2.05 Å (4 O), In at 2.18 Å (5 O)", "atoms_within_3.5_Å_of_the_moving_O_xyz": "O 0.00 0.00 0.00; Ga -0.16 0.25 1.86; In 0.75 1.39 -1.30; In -0.62 -1.94 -0.79; O 0.26 -2.51 0.99; O 1.59 -0.05 2.29; O -0.96 -0.65 -2.64; In 2.27 -1.61 1.07; Ga -3.03 0.08 0.43; O -0.93 2.21 -2.11; O -0.52 1.98 2.46; O -1.28 -0.95 2.79", "imaginary_wavenumber_cm⁻¹": 144}, "end": {"trapped_electrons": {"of_the_highest_filled_level": "In with 3 O has 26% (and gains 0.82 e), In with 5 O has 8% (and gains 0.25 e)", "closest_of_those_metals": "In–In at 3.00 Å, against 3.42 in the perfect film"}, "metals_about_the_emptied_site": "In4"}, "end_over_the_start_eV": {"r²SCAN": -0.58, "HSE06": -0.79, "DD-PBE0": -0.79, "HISS": -1.01}, "barrier_eV": {"r²SCAN": 1.29, "HSE06": 1.37, "DD-PBE0": 1.46, "HISS": 1.63, "HSE06, relaxed": 1.35}, "barrier's_range_across_methods": {"eV": 0.34, "percent_of_their_mean": 24}, "zero-point_change_eV": 0.01, "rates": {"100 °C": {"prefactor_THz": 39.0, "log10_of_the_rate_per_second": {"DD-PBE0": -6.1}}, "250 °C": {"prefactor_THz": 45.0, "log10_of_the_rate_per_second": {"DD-PBE0": -0.4}}, "400 °C": {"prefactor_THz": 48.0, "log10_of_the_rate_per_second": {"DD-PBE0": 2.8}}}, "notes": ["At the saddle, in r²SCAN, HSE06, HISS and relaxed HSE06, the highest filled level lies over the conduction edge or within 0.3 eV of it, so in a larger cell the band may take its electrons.", "At the saddle, in HSE06, DD-PBE0 and HISS, two electrons are unpaired, though the structure was found without spin.", "At the saddle, the program warns of gap_may_close in HSE06, DD-PBE0 and HISS.", "At the end, relaxing in HSE06 led to another structure, with a move of 0.6 Å, so that has no value."]}]}], "note_on_the_runs": "A run of rough relaxations has up to four, with the time of all and the steps of the longest.", "run_times": ["rough r²SCAN relaxations of a search, in our DFT code, 26 runs (179 atoms): 104 to 1,839 s each on 4 vCPUs (AMD EPYC, Intel Xeon).", "rough r²SCAN bands, with their saddles and descents, in our DFT code, 109 runs (179 atoms): 98 to 2,936 s each on 8 vCPUs (AMD EPYC, Intel Xeon).", "rough r²SCAN bands, with their saddles and descents, in our DFT code, 39 runs (179 atoms): 216 to 5,416 s each on 4 vCPUs (AMD EPYC, Intel Xeon).", "r²SCAN saddle search and single point, in our DFT code, 5 runs (179 atoms): 249 to 2,452 s each on 8 vCPUs (AMD EPYC, Intel Xeon).", "single points in HSE06, DD-PBE0, HISS, with the search for lower states, in our DFT code, 8 runs (179 atoms): 42 to 265 s each on one H100.", "HSE06 saddle search and single point, in our DFT code, 4 runs (179 atoms): 31 to 41 s each on one H100.", "r²SCAN relaxation and single point, in our DFT code, 4 runs (179 atoms): 203 to 551 s each on 8 vCPUs (AMD EPYC, Intel Xeon).", "HSE06 relaxation and single point, in our DFT code, 4 runs (179 atoms): 23 to 40 s each on one H100.", "the whole cell's rough r²SCAN force constants, by finite differences, in our DFT code, 10 runs (179 atoms): 206 to 298 s each on one H100.", "single points in r²SCAN, HSE06, DD-PBE0, HISS, with the search for lower states, in our DFT code, 5 runs (179 atoms): 46 to 58 s each on one H100."]}